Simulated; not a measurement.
{"formula": "Mg3HfPd4", "space_group": "I4/mmm", "property": "orbital make-up of the electronic states", "method": {"name": "r²SCAN, with Löwdin's projections of the states", "program": "our DFT code", "known_error": "In our tests on 61 crystals, our DFT code and VASP agreed within 0.05 eV on a centre and 1 point on a share nine times in ten, but another choice of orbitals often changes a share by 10 to 60% of itself, and typically moves a centre by 0.1 eV, or by 0.3 for an early metal's d and 0.7 for a metal's p."}, "notes": ["Our DFT code projects the states on free atoms' orbitals, made orthogonal by Löwdin's method, and our own script averages over energy, so counts and shares are approximate.", "A shell's centre is the mean energy of the middle 80% of its filled states, over all its element's atoms, and its marks are the means around their 10% and 90% points. Its count includes its share of the bonds, so a formally empty shell has one too.", "Energies are from the Fermi level, and states are counted down to −12 eV, or −17 for Hf 5d. A shell may have gaps between its marks, so its centre is a mean and needn't be a level. Weight in a distant band can pull a mark far out, and the centre too.", "Densities of states are of both spins, and are converged to about 5%, except beside narrow peaks and in dips. Those at the Fermi level are averaged over about 0.1 eV, so beside a steep edge they take in its tail.", "These states are calculated without spin–orbit coupling, which would split Hf 5d."], "caution": "Some of these results are doubtful; see the notes after them.", "structure": {"cell": {"a": 4.541, "c": 12.769}, "sites": [["Mg", "2a", 0, 0, 0], ["Mg", "4e", 0, 0, 0.245], ["Hf", "2b", 0, 0, 0.5], ["Pd", "8g", 0, 0.5, 0.1248]], "relaxed_in": "r²SCAN", "starting_structure": "a guess, made by putting other elements into another crystal's structure, and relaxing or resizing it with learned potentials"}, "values": {"filled_shells": {"Hf 5d": {"electrons_per_atom": 3.0, "centre_eV": -2.99, "lower_mark_eV": -5.0, "upper_mark_eV": -0.3}, "Pd 4d": {"electrons_per_atom": 9.5, "centre_eV": -3.51, "lower_mark_eV": -4.7, "upper_mark_eV": -2.4}}, "states_at_the_fermi_level_per_eV_per_atom": 0.53, "mean_states_per_eV_per_atom_in_ranges_from_the_fermi_level": {"−1.5 to 0 eV": 0.35, "−0.3 to 0 eV": 0.53, "0 to 0.3 eV": 0.52, "0 to 1.5 eV": 0.41}, "shares_at_the_fermi_level_percent": {"Hf 5d": 30, "Pd 4d": 22, "the rest": 47}, "states_at_the_fermi_level_per_eV_per_atom_of_its_element": {"Hf 5d": 1.3, "Pd 4d": 0.24}}, "ground_state": {"method": "r²SCAN", "program": "our DFT code", "energy_above_hull_meV_per_atom": 8, "magnetic_order": "none"}, "notes_on_the_results": {"notes": ["Within 1.5 eV of the Fermi level the density of states, per eV and atom and averaged over about 0.1 eV, is highest (0.55) at −0.40 eV. Within 1.5 eV of the Fermi level it is lowest (0.21) at −1.15 eV.", "The rest of the states lies in shells that aren't named, such as most elements' outer s, or in no orbital, as between the atoms. At the Fermi level it is so large that the named shells are a poor description. Most metals' empty p shells aren't projected on, so their neighbours' counts and shares take in part of that weight.", "The remaining notes are on the crystal's structure and ground state.", "Learned potentials relaxed some other structures of this formula and put them higher, and DFT didn't calculate them, so one may still be lower."]}, "run_times": {"this_property": ["Our DFT code, r²SCAN single point with density of states (8 atoms, 8×8×8 k-mesh, 15×15×15 k-mesh for the density of states): 14 s on 16 vCPUs (AMD EPYC)."]}}